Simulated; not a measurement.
{"property": "nucleation of a metal on a surface: a small cluster, flat against heaped", "metal": "Bi", "atoms": 4, "substrate": "hydroxylated α-Al₂O₃(0001), with 15.3 bridging OH per nm²", "series": ["Bi clusters on hydroxylated α-Al₂O₃(0001), with 15.3 bridging OH per nm², by the number of atoms", "Clusters of 4 atoms on hydroxylated α-Al₂O₃(0001), with 15.3 bridging OH per nm², by the metal", "Clusters of 4 Bi atoms, by the substrate"], "slab": "The slab was cut from the bulk crystal, with 4 Al–O₃–Al layers, of which the lowest is held. Each outer Al was replaced by three H. Its back is bare and relaxed. Its cell has 154 atoms.", "method": "Plane-wave PAW DFT, with a dipole correction, a 2×2 k-mesh and 0.03 eV of Gaussian smearing, from which the energies are extrapolated to none. r²SCAN+rVV10 (cutoff 570 eV) chose the structures. PBEsol (510 eV) and rev-vdW-DF2 (510 eV) relaxed those again wherever they give a value, with no wider search. All are on r²SCAN+rVV10's lattice. HSE06+D3(BJ) (510 eV) gives single points on r²SCAN+rVV10's structures. In the DFT code each final energy had a search for lower electronic states with collinear spins, which doesn't try every magnetic order. There is no spin–orbit, zero-point or thermal term, and no vibrations were calculated. The free atom is in each method's lowest state, which needn't be the real atom's.", "search": "The learned potentials PET-MAD-S v1.6.0 and PET-OMat-S v1.0.0 (with D3) and a third one relaxed 470 random, grown and altered starts, and any that split or came within 4.3 Å of its periodic image was dropped. r²SCAN+rVV10 at 450 eV on a 1×1 k-mesh shifted off Γ began to relax 15 of their low structures, and went on with 8, of which 4 had the full settings. A potential also chose some of the relaxations' steps, but every structure here ends on DFT's own forces (at most 0.06 eV/Å, or 0.08 in the other relaxed methods).", "definitions": "A cluster is heaped if an atom sits on top of others, or stands over 1.2 Å above one and clearly further from the slab, so an upright one counts. Any other is called flat, and can be tilted, puckered or even three-dimensional. Either may be a saddle. One under which a bond of the slab has parted counts apart, as reacted. Reactions, alloying and defects weren't searched for. But for their difference, the energies are of the lower of flat and heaped, and a positive binding is a gain.", "known_errors": "This method missed our own marks against measurements. In r²SCAN+rVV10, dimers' binding on metals had a median error of 47% (0.09 eV; always guessing the measured median gives 34%), too strong in 6 of 14, with the right sign in 10 of 11 changes over 0.1 eV. Lone atoms' binding, nearly all on metals, had a median error of 26% (0.53 eV; always guessing the measured median gives 15%), too strong in 21 of 26, with the right sign in 48 of 62 changes over 0.1 eV. Whether the flat cluster of six is the lower gave the observed wetting in 50 of 59 pairs, and wrongly said 'wets' in 9 and 'does not wet' in 0, while guessing that metals alone are wetted gets 50. No nitride, silica or passivated face was among these. A search of twice the effort from another seed, on 25 random pairs of this sort, ended over 0.1 eV lower for 8 of 129 structures and as much higher for 1 (by at most 1.2 eV, or 11% of that one's binding against free atoms). It found 6 forms that the first hadn't, and missed 3. With a denser mesh (and a metal one layer thicker) or a wider sheet, the binding per atom of 12 clusters of four against free atoms moved by at most 0.09 eV (2%). Heaped less flat moved by at most 0.11 eV (10% of its mean size), but for one case whose new search missed the lowest heap, by 2.0 eV.", "note": "Its flat form's atoms differ in height by 0.8 Å, so that form isn't a level layer.", "energies_eV": {"heaped less flat, for the whole cluster (positive if flat is lower)": {"r²SCAN+rVV10": -1.5, "PBEsol": -1.82, "rev-vdW-DF2": -1.62, "HSE06+D3(BJ)": -1.55}, "binding per atom, against lone adatoms": {"r²SCAN+rVV10": 1.86, "PBEsol": 2.04, "rev-vdW-DF2": 1.89, "HSE06+D3(BJ)": 1.85}, "binding of the last atom, against a lone adatom": {"r²SCAN+rVV10": 2.97, "PBEsol": 3.28, "rev-vdW-DF2": 3.02}, "binding per atom, against free atoms": {"r²SCAN+rVV10": 2.15, "PBEsol": 2.49, "rev-vdW-DF2": 2.41, "HSE06+D3(BJ)": 2.35}, "binding against two clusters, of 2 and 2 atoms": {"r²SCAN+rVV10": 2.89, "PBEsol": 2.99, "rev-vdW-DF2": 2.61, "HSE06+D3(BJ)": 2.94}}, "agreement_on_the_sign": {"heaped less flat, for the whole cluster (positive if flat is lower)": "all 4 methods agree", "binding per atom, against lone adatoms": "all 4 methods agree"}, "structures_in_r²SCAN+rVV10": {"surface_cell_ang": [[12.58, 0.0], [-6.29, 10.89]], "flat": {"shape": "three-dimensional", "raised_atoms": 0, "distances_between_neighbours_ang": [2.94, 2.94, 2.94, 2.95], "each_atom's_nearest_in_the_slab_ang": ["O 3.10, H 3.20, H 3.29, H 3.29, H 3.44, H 3.51", "H 3.05, H 3.47", "H 3.03", "O 2.98, H 3.08, H 3.14, H 3.26"], "heights_over_the_clean_slab's_highest_atom_but_H_ang": [3.05, 3.77, 3.82, 2.97], "largest_move_of_a_slab_atom_but_H_ang": 0.05, "bader_charge_e": 0.08, "atoms'_Hirshfeld_moments_muB": [0.7, -0.7, -0.7, 0.6], "moment_of_the_cell_muB": 0.0, "highest_filled_and_lowest_empty_level_on_the_mesh_from_the_vacuum_eV": [-4.59, -3.29], "binding_within_the_cluster_lifted_off_and_frozen_eV": 6.24, "binding_of_that_frozen_cluster_to_the_slab_eV": 0.87, "distance_to_its_periodic_image_ang": 8.8, "atoms_from_its_middle_ang": ["Bi -0.35 2.04 -0.35", "Bi -1.93 -0.35 0.36", "Bi 1.92 0.33 0.42", "Bi 0.36 -2.02 -0.43"], "nearest_slab_atoms_ang": ["O 0.34 -2.10 -3.41", "H 1.54 0.70 -2.56", "H -1.06 -0.30 -2.56", "O -0.56 2.55 -3.40", "H 1.08 -1.47 -3.43", "H -2.11 -2.23 -2.55", "H 0.19 3.17 -3.40", "H -2.98 2.36 -2.54"]}, "heaped": {"shape": "three-dimensional", "raised_atoms": 1, "distances_between_neighbours_ang": [2.98, 2.99, 2.99, 2.99, 2.99, 2.99], "each_atom's_nearest_in_the_slab_ang": ["H 3.11, H 3.32, O 3.34, H 3.38", "H 3.12, H 3.22, H 3.28, O 3.43, H 3.55", "H 2.85", "H 4.93"], "heights_over_the_clean_slab's_highest_atom_but_H_ang": [3.21, 3.22, 3.36, 5.7], "largest_move_of_a_slab_atom_but_H_ang": 0.05, "bader_charge_e": 0.09, "atoms'_Hirshfeld_moments_muB": [0.0, 0.0, 0.0, 0.0], "moment_of_the_cell_muB": 0.0, "highest_filled_and_lowest_empty_level_on_the_mesh_from_the_vacuum_eV": [-5.17, -2.09], "binding_within_the_cluster_lifted_off_and_frozen_eV": 7.83, "binding_of_that_frozen_cluster_to_the_slab_eV": 0.78, "distance_to_its_periodic_image_ang": 9.8, "atoms_from_its_middle_ang": ["Bi 0.58 1.60 -0.66", "Bi -1.67 -0.35 -0.66", "Bi 1.15 -1.33 -0.51", "Bi -0.06 0.07 1.83"], "nearest_slab_atoms_ang": ["H 0.31 -0.37 -3.06", "H -0.74 -2.33 -3.02", "H -2.09 0.04 -3.89", "H -1.65 2.30 -3.02", "O 0.74 2.52 -3.87", "H 2.83 0.73 -3.02"]}}, "states_in_HSE06+D3(BJ)": {"flat": {"moment_of_the_cell_muB": 0.0, "highest_filled_and_lowest_empty_level_on_the_mesh_from_the_vacuum_eV": [-4.72, -3.18]}, "heaped": {"moment_of_the_cell_muB": 0.0, "highest_filled_and_lowest_empty_level_on_the_mesh_from_the_vacuum_eV": [-5.36, -1.96]}, "clean slab": {"band_edges_from_the_vacuum_on_a_3x3_mesh_through_Gamma_eV": [-6.32, -0.63]}, "D3's_part_of_heaped_less_flat_which_can_jump_with_coordination_eV": 0.23}, "lone_adatom": {"binding_against_the_free_atom_eV": {"r²SCAN+rVV10": 0.29, "PBEsol": 0.45, "rev-vdW-DF2": 0.52, "HSE06+D3(BJ)": 0.5}, "in_r²SCAN+rVV10": {"each_atom's_nearest_in_the_slab_ang": ["O 2.30"], "heights_over_the_clean_slab's_highest_atom_but_H_ang": [2.32], "largest_move_of_a_slab_atom_but_H_ang": 0.1, "bader_charge_e": 0.0, "atoms'_Hirshfeld_moments_muB": [0.9], "moment_of_the_cell_muB": 1.0, "highest_filled_and_lowest_empty_level_on_the_mesh_from_the_vacuum_eV": [-3.81, -2.91]}}, "free_atom's_unpaired_electrons": {"r²SCAN+rVV10": 3.0, "PBEsol": 3.0, "rev-vdW-DF2": 3.0, "HSE06+D3(BJ)": 3.0}, "clean_slab_in_r²SCAN+rVV10": {"band_edges_from_the_vacuum_on_a_3x3_mesh_through_Gamma_eV": [-5.57, -0.57]}, "other_runs": "Those of the lone adatom, the clean slab and the other references are in this pair's record of two atoms, and each smaller cluster's in its own.", "run_times": ["relaxations with a learned potential, and not DFT, 5 runs (158 atoms): 1 to 10 s each on one shared H100.", "search for a cluster's structures on the learned potential PET-MAD-S v1.6.0 (158 atoms): 722 s on 8 vCPUs (Intel Xeon).", "search for a cluster's structures on the learned potential PET-OMat-S v1.0.0 (158 atoms): 2,158 s on 8 vCPUs (AMD EPYC).", "r²SCAN+rVV10 points of a first look at a cluster, in the DFT code, 5 runs (158 atoms): 139 to 332 s each on 8 vCPUs (AMD EPYC, AMD EPYC 9755, Intel Xeon).", "r²SCAN+rVV10 points of a first look at a cluster (first steps chosen on PET-MAD-S v1.6.0, corrected to them), in the DFT code, 6 runs (158 atoms): 114 to 238 s each on 8 vCPUs (AMD EPYC, AMD EPYC 9755, Intel Xeon).", "r²SCAN+rVV10 points of a first look at a cluster (first steps chosen on PET-OMat-S v1.0.0, corrected to them), in the DFT code, 4 runs (158 atoms): 144 to 426 s each on 8 vCPUs (AMD EPYC, AMD EPYC 9755, Intel Xeon).", "r²SCAN+rVV10 points that relax a cluster, in the DFT code, 3 runs (158 atoms): 70 to 832 s each on 8 vCPUs (AMD EPYC, Intel Xeon).", "r²SCAN+rVV10 points that relax a cluster (first steps chosen on PET-MAD-S v1.6.0, corrected to them), in the DFT code, 4 runs (158 atoms): 96 to 464 s each on 8 vCPUs (AMD EPYC, Intel Xeon).", "r²SCAN+rVV10 points that relax a cluster, with the search for lower states, in the DFT code, 3 runs (158 atoms): 413 to 1,441 s each on 16 vCPUs (AMD EPYC, Intel Xeon).", "r²SCAN+rVV10 points that relax a cluster, with the search for lower states (first steps chosen on PET-MAD-S v1.6.0, corrected to them), in the DFT code (158 atoms): 861 s on 16 vCPUs (Intel Xeon).", "PBEsol points that relax a cluster, with the search for lower states, in the DFT code, 2 runs (158 atoms): 391 to 895 s each on 16 vCPUs (Intel Xeon).", "rev-vdW-DF2 points that relax a cluster, with the search for lower states, in the DFT code, 2 runs (158 atoms): 248 to 960 s each on 16 vCPUs (AMD EPYC, Intel Xeon).", "HSE06+D3(BJ) single point of a cluster on its slab, with the search for lower states, in the DFT code, 2 runs (158 atoms): 2,226 to 7,432 s each on 32 vCPUs (Intel Xeon).", "r²SCAN+rVV10 single points of a cluster lifted off its slab, with the search for lower states, in the DFT code, 2 runs (4 atoms): 89 to 283 s each on 8 vCPUs (AMD EPYC, Intel Xeon)."]}